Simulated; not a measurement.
{"material": "Pm-3m Ca₃SnO(110) on P2₁/c As₂Se₃(010)", "family": "junctions of semiconductors and insulators", "design": {"substrate": "As2Se3", "film": "Ca3SnO", "fit": 1}, "method": "One abrupt interface between two stoichiometric slabs in vacuum, at 0 K, with the film strained to the substrate. Each crystal was relaxed beforehand in r²SCAN+rVV10 in VASP. The learned potential PET-MAD ranked its faces and endings, and with D3 chose the arrangement, and but for a ferromagnet set the film's thinning and inner displacements and each slab's far face, which DFT holds as they are. r²SCAN+rVV10 in our DFT code (PAW, 480 eV, dipole correction) relaxed up to 6 Å on each side of the interface, and the same atoms of each slab alone, for up to three pairs of endings. The values are those of the pair with the highest work of separation less what its two cuts cost in the potential. Band edges are those of the unstrained bulk crystals in HSE06, plus any spin–orbit shift from r²SCAN in VASP, lined up by the atoms' potentials in each slab's middle, and followed to the interface along any field there.", "check_against_measurements": {"summary": "The valence offsets were compared with published measurements on 103 pairs, whatever face was measured, and the conduction offsets on 40, many of them derived from measured gaps. They were 0.91 and 0.93 eV off (root mean square). Half of the valence offsets were within 0.38 eV, but 19 missed by over 1 eV, and the worst by 3.9 eV. Sorted afterwards, those with a face that is said to be made neutral by a partly filled plane, or with a warning of a field, did no better than predicting no change, and those with a gap of over 6 eV were about 1.2 eV off. The work and the dipole are unchecked. About a fifth of the library was added after this comparison: most of its magnets, ordered alloys and semimetals, every crystal of over 24 atoms, and those with Pr, Nd or a noble gas.", "properties": {"valence offset": {"bar": "missed, with a mean error in a change of 0.92 eV, against a bar of 0.35 and 1.76 for predicting no change", "least_change_taken_as_resolved": "0.95 eV"}, "conduction offset": {"bar": "missed, with a mean error in a change of 0.70 eV, against a bar of 0.35 and 1.42 for predicting no change", "least_change_taken_as_resolved": "0.95 eV"}}}, "warnings": ["Nothing tests whether the two crystals would react, or whether this interface could be grown. Other faces, endings or oxygen contents can give very different values."], "caution": "Some of these results are doubtful; see the notes after them.", "substrate": {"formula": "As2Se3", "space_group": "P2_1/c", "lattice_lengths_A": [4.306, 9.982, 12.828], "face": "(010)", "cells_in_the_ending": 1, "outer_planes_before_relaxing": "Se₂, As₂Se at 1.0 Å, As₂Se at 2.2 Å, Se₂ at 3.0 Å", "hse06_gap_eV": 1.96, "spin_orbit_coupling_included": true, "bare_ionisation_energy_eV": 5.66, "bare_electron_affinity_eV": 3.69}, "film": {"formula": "Ca3SnO", "space_group": "Pm-3m", "lattice_lengths_A": [4.809, 4.809, 4.809], "face": "(110)", "cells_in_the_ending": 1, "outer_planes_before_relaxing": "Ca, CaSnO at 1.7 Å", "hse06_gap_eV": 0.24, "spin_orbit_coupling_included": true, "bare_ionisation_energy_eV": 2.06, "bare_electron_affinity_eV": 1.81}, "fit": "3 cells of Ca₃SnO(110) on 2 of As₂Se₃(010), with [1-11] along [100], in 104.4 Å² and 205 atoms; the film is strained by +3.7% and +2.6% in the plane and −1.1% along its normal", "values": {"valence_offset_eV": 1.66, "conduction_offset_eV": -0.07, "work_of_separation_J_per_m2": 1.14, "shortest_distance_across_A": 2.66, "interface_dipole_eV": -1.95, "alignment": "between types I and II, as the two conduction edges are nearly level"}, "standard_errors": {"valence_offset_eV": 0.2, "conduction_offset_eV": 0.2}, "definitions": {"valence_offset_eV": "The film's valence edge less the substrate's.", "conduction_offset_eV": "The film's conduction edge less the substrate's.", "work_of_separation_J_per_m2": "The energy to part the interface into two relaxed slabs, with the film still strained.", "shortest_distance_across_A": "The shortest distance between an atom of the substrate and one of the film.", "interface_dipole_eV": "How far joining raises the film's levels against the substrate's, from where a common vacuum level puts them.", "standard_errors": "Rough allowances for tied endings, a field in a slab or charge in r²SCAN's bands. They aren't statistical, and leave out the method's own error."}, "search": ["the learned potential PET-MAD, with D3's dispersion, relaxed 32 placings, and has a work of separation of 1.21 J/m² for this one", "As₂Se₃ ends, before relaxing and in one cell of its face, in Se₂, As₂Se at 1.0 Å, As₂Se at 2.2 Å, Se₂ at 3.0 Å", "Ca₃SnO ends, before relaxing and in one cell of its face, in Ca, CaSnO at 1.7 Å"], "other_endings": [], "bonding": "shortest distance across 2.66 Å (Sn–As, the film's atom first); contacts within 1.17 times their covalent radii and 0.7 Å of both atoms' shortest: Sn–As 1.0 per nm² at 2.66 Å, Sn–Se 1.0 per nm² at 2.68 Å, Ca–Se 12.5 per nm² at 2.76–3.16 Å, Ca–As 2.9 per nm² at 3.05–3.35 Å", "structure": {"cell_A": [[8.613, 0.0, 0.0], [-0.109, 12.122, 0.0], [0.0, 0.0, 61.44]], "symbols": "Se Se As As Se Se As As Se Se Se Se As As Se Se As As Se Se Se Se As As Se Se As As Se Se Se Se As As Se Se As As Se Se Se Se As As Se Se As As Se Se Se Se As As Se Se As As Se Se Se Se As As Se Se As As Se Se Se Se As As Se Se As As Se Se Se Se As As Se Se As As Se Se Se Se As As Se Se As As Se Se Ca Ca Sn O Ca Ca Ca Sn O Ca Ca Ca Sn O Ca Ca Ca Sn O Ca Ca Ca Sn O Ca Ca Ca Sn O Ca Ca Ca Sn O Ca Ca Ca Sn O Ca Ca Ca Sn O Ca Ca Ca Sn O Ca Ca Ca Sn O Ca Ca Ca Sn O Ca Ca Ca Sn O Ca Ca Ca Sn O Ca Ca Ca Sn O Ca Ca Ca Sn O Ca Ca Ca Sn O Ca Ca Ca Sn O Ca Ca Ca Sn O Ca Ca Ca Sn O Ca Ca Ca Sn O Ca", "substrate_atoms": 100, "positions_from_the_learned_potential_A": [[2.31, 10.37, 6.94], [2.38, 4.96, 7.09], [3.85, 12.05, 7.79], [3.94, 3.3, 7.93], [0.33, 7.64, 7.99], [2.53, 1.57, 8.93], [1.75, 9.35, 9.02], [1.75, 6.02, 9.14], [0.17, 11.0, 9.84], [0.22, 4.33, 10.02], [4.12, 7.92, 11.92], [4.18, 1.18, 12.21], [2.62, 6.2, 12.77], [2.61, 2.86, 12.99], [1.81, 10.65, 13.03], [4.01, 4.59, 13.99], [0.4, 8.92, 14.04], [0.52, 0.13, 14.26], [1.97, 7.25, 14.82], [2.02, 1.86, 15.11], [2.17, 10.26, 16.91], [2.23, 4.88, 17.2], [3.68, 11.99, 17.76], [3.8, 3.2, 17.98], [0.18, 7.53, 18.02], [2.39, 1.47, 18.98], [1.59, 9.26, 19.03], [1.58, 5.93, 19.25], [0.02, 10.94, 19.81], [0.07, 4.2, 20.1], [4.12, 7.92, 21.9], [4.18, 1.18, 22.19], [2.62, 6.2, 22.75], [2.61, 2.86, 22.97], [1.81, 10.65, 23.02], [4.01, 4.59, 23.98], [0.4, 8.92, 24.02], [0.52, 0.13, 24.24], [1.97, 7.25, 24.8], [2.02, 1.86, 25.09], [2.62, 9.81, 27.13], [2.33, 4.76, 27.05], [4.42, 11.32, 27.69], [4.53, 2.58, 28.0], [0.17, 7.65, 28.5], [2.97, 1.38, 29.35], [1.63, 9.41, 29.28], [1.85, 5.94, 29.08], [0.15, 11.23, 29.77], [8.0, 2.81, 31.57], [6.62, 10.37, 6.94], [6.69, 4.96, 7.09], [8.16, 12.05, 7.79], [8.25, 3.3, 7.93], [4.64, 7.64, 7.99], [6.84, 1.57, 8.93], [6.05, 9.35, 9.02], [6.05, 6.02, 9.14], [4.48, 11.0, 9.84], [4.52, 4.33, 10.02], [8.43, 7.92, 11.92], [8.48, 1.18, 12.21], [6.92, 6.2, 12.77], [6.91, 2.86, 12.99], [6.11, 10.65, 13.03], [8.32, 4.59, 13.99], [4.71, 8.92, 14.04], [4.82, 0.13, 14.26], [6.28, 7.25, 14.82], [6.33, 1.86, 15.11], [6.48, 10.26, 16.91], [6.53, 4.88, 17.2], [7.99, 11.99, 17.76], [8.1, 3.2, 17.98], [4.49, 7.53, 18.02], [6.7, 1.47, 18.98], [5.9, 9.26, 19.03], [5.89, 5.93, 19.25], [4.33, 10.94, 19.81], [4.38, 4.2, 20.1], [8.43, 7.92, 21.9], [8.48, 1.18, 22.19], [6.92, 6.2, 22.75], [6.91, 2.86, 22.97], [6.11, 10.65, 23.02], [8.32, 4.59, 23.98], [4.71, 8.92, 24.02], [4.82, 0.13, 24.24], [6.28, 7.25, 24.8], [6.33, 1.86, 25.09], [6.34, 10.01, 27.04], [7.15, 5.04, 27.54], [7.95, 11.75, 27.49], [0.52, 3.89, 28.35], [5.01, 7.46, 29.27], [6.86, 1.47, 28.45], [6.47, 9.21, 30.49], [6.5, 5.69, 29.78], [4.64, 10.78, 30.19], [4.75, 3.97, 30.03], [3.38, 8.47, 54.5], [0.22, 7.67, 53.15], [5.89, 9.72, 53.15], [1.85, 9.53, 53.16], [0.13, 10.74, 51.77], [3.04, 8.7, 51.35], [6.01, 9.64, 49.83], [0.2, 7.68, 49.81], [7.38, 11.69, 49.8], [3.11, 8.66, 48.16], [0.22, 10.68, 48.16], [0.24, 7.65, 46.48], [5.97, 9.67, 46.48], [1.66, 9.67, 46.48], [0.22, 10.68, 44.8], [3.11, 8.66, 44.8], [5.97, 9.67, 43.12], [0.24, 7.65, 43.12], [7.38, 11.69, 43.12], [3.11, 8.66, 41.44], [0.22, 10.68, 41.44], [0.24, 7.65, 39.76], [5.97, 9.67, 39.76], [1.66, 9.67, 39.76], [0.22, 10.68, 38.08], [3.11, 8.66, 38.08], [5.99, 9.74, 36.42], [0.25, 7.67, 36.48], [7.34, 11.68, 36.49], [3.05, 8.57, 34.81], [0.33, 10.47, 34.41], [0.16, 7.37, 32.84], [6.01, 9.61, 33.1], [1.93, 9.46, 33.06], [3.35, 8.35, 31.58], [6.32, 0.39, 54.5], [3.06, 11.71, 53.15], [0.22, 1.64, 53.15], [4.8, 1.45, 53.16], [3.08, 2.66, 51.77], [5.99, 0.62, 51.35], [0.34, 1.56, 49.83], [3.04, 11.72, 49.81], [1.71, 3.61, 49.8], [6.05, 0.58, 48.16], [3.16, 2.6, 48.16], [3.08, 11.69, 46.48], [0.3, 1.59, 46.48], [4.6, 1.59, 46.48], [3.16, 2.6, 44.8], [6.05, 0.58, 44.8], [0.3, 1.59, 43.12], [3.08, 11.69, 43.12], [1.72, 3.61, 43.12], [6.05, 0.58, 41.44], [3.16, 2.6, 41.44], [3.08, 11.69, 39.76], [0.3, 1.59, 39.76], [4.6, 1.59, 39.76], [3.16, 2.6, 38.08], [6.05, 0.58, 38.08], [0.37, 1.53, 36.48], [3.06, 11.68, 36.38], [1.73, 3.61, 36.54], [6.21, 0.65, 34.62], [3.36, 2.54, 34.6], [3.16, 11.62, 32.89], [0.64, 1.33, 33.38], [4.71, 1.42, 33.1], [5.69, 1.21, 31.11], [0.54, 4.43, 54.5], [6.0, 3.62, 53.15], [3.05, 5.68, 53.15], [7.63, 5.49, 53.16], [5.91, 6.7, 51.77], [0.21, 4.66, 51.35], [3.18, 5.6, 49.83], [5.98, 3.63, 49.81], [4.55, 7.65, 49.8], [0.27, 4.62, 48.16], [5.99, 6.64, 48.16], [6.02, 3.61, 46.48], [3.13, 5.63, 46.48], [7.44, 5.63, 46.48], [5.99, 6.64, 44.8], [0.27, 4.62, 44.8], [3.13, 5.63, 43.12], [6.02, 3.61, 43.12], [4.55, 7.65, 43.12], [0.27, 4.62, 41.44], [5.99, 6.64, 41.44], [6.02, 3.61, 39.76], [3.13, 5.63, 39.76], [7.44, 5.63, 39.76], [5.99, 6.64, 38.08], [0.27, 4.62, 38.08], [3.12, 5.55, 36.44], [6.04, 3.59, 36.44], [4.57, 7.68, 36.5], [0.28, 4.47, 34.62], [6.01, 6.73, 34.8], [5.96, 4.19, 32.89], [3.05, 5.66, 33.26], [7.44, 5.73, 33.45], [2.04, 3.52, 31.19]], "relaxed_positions_A": [[2.31, 10.37, 6.94], [2.38, 4.96, 7.09], [3.85, 12.05, 7.79], [3.94, 3.3, 7.93], [0.33, 7.64, 7.99], [2.53, 1.57, 8.93], [1.75, 9.35, 9.02], [1.75, 6.02, 9.14], [0.17, 11.0, 9.84], [0.22, 4.33, 10.02], [4.12, 7.92, 11.92], [4.18, 1.18, 12.21], [2.62, 6.2, 12.77], [2.61, 2.86, 12.99], [1.81, 10.65, 13.03], [4.01, 4.59, 13.99], [0.4, 8.92, 14.04], [0.52, 0.13, 14.26], [1.97, 7.25, 14.82], [2.02, 1.86, 15.11], [2.17, 10.26, 16.91], [2.23, 4.88, 17.2], [3.68, 11.99, 17.76], [3.8, 3.2, 17.98], [0.18, 7.53, 18.02], [2.39, 1.47, 18.98], [1.59, 9.26, 19.03], [1.58, 5.93, 19.25], [0.02, 10.94, 19.81], [0.07, 4.2, 20.1], [4.12, 7.92, 21.9], [4.18, 1.18, 22.19], [2.62, 6.2, 22.75], [2.61, 2.86, 22.97], [1.81, 10.65, 23.02], [4.01, 4.59, 23.98], [0.4, 8.92, 24.02], [0.52, 0.13, 24.24], [1.97, 7.25, 24.8], [2.02, 1.86, 25.09], [2.62, 9.87, 27.08], [2.24, 4.75, 27.06], [4.4, 11.39, 27.68], [4.55, 2.67, 28.05], [0.15, 7.65, 28.47], [2.97, 1.38, 29.3], [1.67, 9.37, 29.24], [1.84, 5.96, 29.08], [0.24, 11.22, 29.76], [7.94, 2.73, 31.49], [6.62, 10.37, 6.94], [6.69, 4.96, 7.09], [8.16, 12.05, 7.79], [8.25, 3.3, 7.93], [4.64, 7.64, 7.99], [6.84, 1.57, 8.93], [6.05, 9.35, 9.02], [6.05, 6.02, 9.14], [4.48, 11.0, 9.84], [4.52, 4.33, 10.02], [8.43, 7.92, 11.92], [8.48, 1.18, 12.21], [6.92, 6.2, 12.77], [6.91, 2.86, 12.99], [6.11, 10.65, 13.03], [8.32, 4.59, 13.99], [4.71, 8.92, 14.04], [4.82, 0.13, 14.26], [6.28, 7.25, 14.82], [6.33, 1.86, 15.11], [6.48, 10.26, 16.91], [6.53, 4.88, 17.2], [7.99, 11.99, 17.76], [8.1, 3.2, 17.98], [4.49, 7.53, 18.02], [6.7, 1.47, 18.98], [5.9, 9.26, 19.03], [5.89, 5.93, 19.25], [4.33, 10.94, 19.81], [4.38, 4.2, 20.1], [8.43, 7.92, 21.9], [8.48, 1.18, 22.19], [6.92, 6.2, 22.75], [6.91, 2.86, 22.97], [6.11, 10.65, 23.02], [8.32, 4.59, 23.98], [4.71, 8.92, 24.02], [4.82, 0.13, 24.24], [6.28, 7.25, 24.8], [6.33, 1.86, 25.09], [6.35, 10.04, 27.03], [7.08, 5.03, 27.68], [7.99, 11.71, 27.47], [0.49, 3.88, 28.44], [5.01, 7.53, 29.25], [6.81, 1.46, 28.43], [6.5, 9.24, 30.58], [6.41, 5.74, 29.89], [4.65, 10.77, 30.27], [4.62, 4.06, 30.2], [3.38, 8.47, 54.5], [0.23, 7.66, 53.16], [5.9, 9.72, 53.15], [1.86, 9.53, 53.16], [0.14, 10.74, 51.77], [3.05, 8.7, 51.36], [6.02, 9.64, 49.83], [0.21, 7.67, 49.81], [7.39, 11.69, 49.8], [3.11, 8.66, 48.17], [0.22, 10.68, 48.17], [0.25, 7.65, 46.49], [5.97, 9.67, 46.49], [1.67, 9.67, 46.49], [0.22, 10.68, 44.8], [3.11, 8.66, 44.8], [5.97, 9.67, 43.12], [0.25, 7.65, 43.12], [7.39, 11.69, 43.12], [3.11, 8.66, 41.44], [0.22, 10.68, 41.44], [0.25, 7.65, 39.76], [5.97, 9.67, 39.76], [1.67, 9.67, 39.76], [0.22, 10.68, 38.08], [3.11, 8.66, 38.08], [6.0, 9.72, 36.46], [0.25, 7.67, 36.43], [7.35, 11.67, 36.46], [3.07, 8.59, 34.81], [0.34, 10.48, 34.43], [0.19, 7.36, 32.92], [5.99, 9.57, 33.16], [1.94, 9.45, 33.07], [3.35, 8.37, 31.57], [6.33, 0.38, 54.5], [3.07, 11.7, 53.16], [0.23, 1.64, 53.15], [4.8, 1.45, 53.16], [3.08, 2.66, 51.77], [5.99, 0.62, 51.36], [0.35, 1.56, 49.83], [3.04, 11.71, 49.81], [1.72, 3.61, 49.8], [6.06, 0.58, 48.17], [3.17, 2.6, 48.17], [3.08, 11.69, 46.49], [0.31, 1.59, 46.49], [4.61, 1.59, 46.49], [3.17, 2.6, 44.8], [6.06, 0.58, 44.8], [0.31, 1.59, 43.12], [3.08, 11.69, 43.12], [1.72, 3.61, 43.12], [6.06, 0.58, 41.44], [3.17, 2.6, 41.44], [3.08, 11.69, 39.76], [0.31, 1.59, 39.76], [4.61, 1.59, 39.76], [3.17, 2.6, 38.08], [6.06, 0.58, 38.08], [0.35, 1.54, 36.48], [3.09, 11.66, 36.36], [1.74, 3.61, 36.5], [6.21, 0.64, 34.61], [3.35, 2.53, 34.62], [3.13, 11.63, 32.91], [0.63, 1.33, 33.37], [4.7, 1.41, 33.12], [5.56, 1.29, 31.05], [0.55, 4.42, 54.5], [6.01, 3.62, 53.16], [3.06, 5.68, 53.15], [7.64, 5.49, 53.16], [5.92, 6.7, 51.77], [0.22, 4.66, 51.36], [3.18, 5.6, 49.83], [5.99, 3.63, 49.81], [4.56, 7.65, 49.8], [0.28, 4.62, 48.17], [6.0, 6.64, 48.17], [6.03, 3.61, 46.49], [3.14, 5.63, 46.49], [7.45, 5.63, 46.49], [6.0, 6.64, 44.8], [0.28, 4.62, 44.8], [3.14, 5.63, 43.12], [6.03, 3.61, 43.12], [4.56, 7.65, 43.12], [0.28, 4.62, 41.44], [6.0, 6.64, 41.44], [6.03, 3.61, 39.76], [3.14, 5.63, 39.76], [7.45, 5.63, 39.76], [6.0, 6.64, 38.08], [0.28, 4.62, 38.08], [3.14, 5.56, 36.45], [6.04, 3.6, 36.42], [4.57, 7.67, 36.48], [0.3, 4.45, 34.65], [6.02, 6.7, 34.8], [6.01, 4.11, 32.97], [3.09, 5.65, 33.2], [7.46, 5.71, 33.47], [1.99, 3.41, 31.25]], "largest_force_eV_per_A": 0.056}, "notes_on_the_results": {"known_limit": "An outer plane is only partly filled on Ca₃SnO(110) (which keeps Ca of a plane of Ca₂). Such a face's bare levels may be far from a real surface's, and so may the line-up where the crystals hardly bond. The comparison with measurements didn't count these among its partly filled polar planes. The crystals have begun to react or mix, which the values include, where atoms have lost at least half of their shortest bonds to their own crystal and are bonded to the other: 1 Se of As₂Se₃ (from As to Sn) and 1 Ca of Ca₃SnO (from O to Se).", "warnings": ["r²SCAN all but closes Ca₃SnO's gap, so its edges are less sure.", "In r²SCAN's narrower gaps the two crystals' bands overlap, so charge that passes between them may make the offsets too small.", "The interface has rearranged, moving an atom of Se in As₂Se₃ by 2.2 Å and an atom of Ca in Ca₃SnO by 2.1 Å. The work includes that, and another search could end elsewhere."]}, "run_times": ["structure search with the learned potential PET-MAD and D3 (205 atoms): 581 s on 16 vCPUs (AMD EPYC).", "r²SCAN+rVV10 potentials and edges of a bulk crystal in our DFT code, 2 runs (5 to 20 atoms): 4 to 7 s each on 16 vCPUs (AMD EPYC).", "HSE06 band edges of a bulk crystal in our DFT code, 2 runs (5 to 20 atoms): 8 to 35 s each on 16 vCPUs (AMD EPYC).", "r²SCAN+rVV10 relaxation of a slab in our DFT code, 3 runs (100 to 205 atoms): 135 to 1,255 s each on 16 vCPUs (AMD EPYC, Intel Xeon).", "r²SCAN+rVV10 single point of a slab in our DFT code, 3 runs (100 to 205 atoms): 166 to 711 s each on 16 vCPUs (AMD EPYC, Intel Xeon)."]}